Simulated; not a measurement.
{"formula": "MgGa4S7", "space_group": "Pmn2_1", "property": "elastic stiffness", "method": {"name": "r²SCAN, from the stresses under strains of about 1% with the atoms relaxed, at 0 K", "program": "dft", "known_error": "In our tests of r²SCAN on semiconductors and insulators without moments, the bulk modulus was typically 6% from the measured one (167 crystals), and the shear modulus 4%, mostly too high (57)."}, "notes": ["The constants are the independent ones, in Voigt's notation, with x along a and y in the plane of a and b.", "The first three moduli are a polycrystal's, as Hill's means of Reuss's and Voigt's bounds, and they give the sound speeds and the Debye temperature. The hydrostatic bulk modulus is a single crystal's, in the limit of zero pressure. The minimum conductivity is Cahill's estimate of what vibrations alone would carry in the same solid fully disordered, at high temperature, and isn't the crystal's.", "An elastically stable crystal can still have unstable vibrations.", "The remaining notes are on the crystal's structure and ground state.", "The gap in r²SCAN is typically 20 to 30% too narrow, by our tests."], "values": {"bulk_modulus_GPa": 28.6, "shear_modulus_GPa": 20.3, "young_modulus_GPa": 49.1, "poisson_ratio": 0.21, "elastically_stable": true, "elastic_constants_GPa": {"C11": 73.9, "C12": 14.4, "C13": 12.4, "C22": 67.3, "C23": 1.7, "C33": 62.0, "C44": 10.3, "C55": 19.9, "C66": 20.3}, "density_g_per_cm3": 3.07, "hydrostatic_bulk_modulus_GPa": 28.3, "bulk_modulus_bounds_GPa": [28.3, 28.9], "shear_modulus_bounds_GPa": [18.8, 21.7], "universal_anisotropy_index": 0.82, "bulk_over_shear_modulus": 1.41, "young_moduli_along_x_y_z_GPa": [68.5, 64.5, 59.9], "linear_compressibilities_along_x_y_z_per_TPa": [8.71, 12.6, 14.0], "longitudinal_sound_speed_km_per_s": 4.25, "transverse_sound_speed_km_per_s": 2.57, "mean_sound_speed_km_per_s": 2.84, "debye_temperature_K": 294, "minimum_lattice_thermal_conductivity_W_per_m_K": 0.63}, "structure": {"cell": {"a": 14.984, "b": 6.208, "c": 6.127}, "sites": [["Mg", "2a", 0, 0.0509, 0], ["Ga", "4b", 0.1203, 0.6382, 0.1337], ["Ga", "4b", 0.2461, 0.8497, 0.6443], ["S", "2a", 0, 0.7892, 0.2967], ["S", "4b", 0.1118, 0.757, 0.7839], ["S", "4b", 0.1168, 0.2844, 0.2194], ["S", "4b", 0.2479, 0.7963, 0.2663]], "relaxed_in": "r²SCAN", "starting_structure": "a guess, made by putting other elements into another crystal's structure, and relaxing or resizing it with learned potentials"}, "ground_state": {"method": "r²SCAN", "program": "dft", "energy_above_hull_meV_per_atom": 79, "magnetic_order": "none"}, "run_times": {"this_property": ["r²SCAN relaxation in a fixed cell for the elastic constants, 7 runs (24 atoms, 32 k-points): from 21 s (3 steps) to 45 s (6 steps) on 16 vCPUs (AMD EPYC), summing to 4.1 min."]}}